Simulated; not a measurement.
{"formula": "Ag3Sb2F18", "space_group": "P2_1/c", "property": "magnetic ground state among collinear orders", "method": {"name": "r²SCAN+rVV10", "program": "dft", "known_error": "On insulators without a U in our tests, it told rightly whether a magnet has a net moment or is an antiferromagnet in 124 of 135, missed measured ordered moments by 0.4 μB on average, and gave an order to 9 of 22 that really have none. Its competing phases and elements may have used any of our builds. Put on one zero, their energies agreed within 0.13 meV per atom in nine of ten, but about one magnetic run in fifty ended in another state."}, "notes": ["The moments are spins alone, and a site's is that within a sphere whose radius is about 0.4 of its atom's shortest bond.", "A label such as Ag1 counts that element's sites, in the structure's order.", "The values with spin–orbit coupling rest on a further run, with no atom moved and the spins started along c. All the others leave it out.", "Without a U, the gap in r²SCAN+rVV10 of a compound with moments on an open d shell can be several times too narrow."], "caution": "Some of these results are doubtful; see the notes after them.", "values": {"magnetic_order": "antiferromagnetic", "kind_of_order_is_decided_in_this_method": true, "net_moment_μB_per_formula_unit": 0.0, "site_moments_μB": {"Ag1": [0.52, -0.52], "F2": [0.08, -0.08], "F4": [0.08, -0.08]}, "with_spin_orbit": {"sizes_of_spin_moments_μB": {"Ag": {"from": 0.01, "to": 0.52}}}, "without_it_on_the_same_k_points": {"sizes_of_spin_moments_μB": {"Ag": {"from": 0.01, "to": 0.52}}}, "list_of_orders": [{"order": "spins opposed in all of the Ag1–Ag1 pairs at 6.49 Å and none at 8.57 Å", "energy_meV_per_magnetic_atom": -3.4}, {"order": "the ground state's order (spins opposed in all of the Ag1–Ag1 pairs at 6.49 Å and all at 8.57 Å)", "energy_meV_per_magnetic_atom": -3.4}, {"order": "spins opposed in half of the Ag1–Ag1 pairs at 6.49 Å and half at 8.57 Å", "energy_meV_per_magnetic_atom": -1.7}, {"order": "spins opposed in none of the Ag1–Ag1 pairs at 6.49 Å and all at 8.57 Å", "energy_meV_per_magnetic_atom": 0.0}, {"order": "parallel spins", "energy_meV_per_magnetic_atom": 0}]}, "structure": {"cell": {"a": 8.691, "b": 8.309, "c": 9.967, "beta": 120.62}, "sites": [["Ag", "2a", 0, 0, 0], ["Ag", "4e", 0.1766, 0.1686, 0.3694], ["Sb", "4e", 0.3569, 0.6307, 0.2184], ["F", "4e", 0.1066, 0.2103, 0.6889], ["F", "4e", 0.1443, 0.5215, 0.7437], ["F", "4e", 0.1558, 0.6337, 0.2444], ["F", "4e", 0.1945, 0.1365, 0.9865], ["F", "4e", 0.2116, 0.0222, 0.5435], ["F", "4e", 0.2395, 0.7082, 0.5652], ["F", "4e", 0.4461, 0.0486, 0.8481], ["F", "4e", 0.4646, 0.1159, 0.3338], ["F", "4e", 0.4818, 0.7198, 0.8793]], "relaxed_in": "r²SCAN+rVV10", "starting_structure": "a guess, made by putting other elements into another crystal's structure, and relaxing or resizing it with learned potentials"}, "ground_state": {"method": "r²SCAN+rVV10", "program": "dft", "energy_above_hull_meV_per_atom": 0}, "notes_on_the_results": {"notes": ["By their coarse meshes of k-points, the list's energies can be several meV off.", "Spins are opposed in all of the Ag1–Ag1 pairs at 6.49 Å and in none at 8.31 Å. The spins form alternating (001) layers, 4.3 Å apart. With its spins parallel, the net moment is 1.00 μB per formula unit, which counts the spin outside the spheres too.", "This is the lowest state found from six collinear starts. The list's distances and energies, per magnetic atom, are from rougher runs with fewer k-points, on the structure relaxed from parallel spins. With the full k-points, and relaxed only where that promised a gain, this state lies 3.4 meV per magnetic atom below parallel spins. Relaxing this order promised next to no gain, so its structure is the one to which the parallel start relaxed. The list leaves out the state without moments, which lies at +198. The atoms that count as magnetic here are 1/3 of the Ag."]}}